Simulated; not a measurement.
{"material": "I4/m Ga₂Te₅(100) on I4/mmm La₂O₂Te(101)", "family": "junctions of semiconductors and insulators", "design": {"substrate": "La2O2Te", "film": "Ga2Te5", "fit": 1}, "method": "One abrupt interface between two stoichiometric slabs in vacuum, at 0 K, with the film strained to the substrate. Indices are on the axes of each space group's standard setting. Each crystal was relaxed beforehand in r²SCAN+rVV10 in VASP. The learned potential PET-MAD ranked its faces and endings, and with D3 chose the arrangement, and but for magnetic metals and some other magnets set the film's thinning and inner displacements and each slab's far face, which DFT holds as they are. r²SCAN+rVV10 in our DFT code (PAW, 480 eV, dipole correction) relaxed up to 6 Å on each side of the interface, and the same atoms of each slab alone, for up to three pairs of endings. The values are those of the pair with the highest work of separation less the cost of its two cuts, which is the potential's less what the bare slabs gain in DFT. Band edges are those of the unstrained bulk crystals in HSE06, plus any spin–orbit shift from r²SCAN in VASP, lined up by the atoms' potentials in each slab's middle, and followed to the interface along any field there.", "check_against_measurements": {"summary": "The valence offsets were compared with published measurements on 103 pairs, whatever face was measured, and the conduction offsets on 40, many of them derived from measured gaps. They were 0.91 and 0.93 eV off (root mean square). Half of the valence offsets were within 0.38 eV, but 19 missed by over 1 eV, and the worst by 3.9 eV. Sorted afterwards, those with a face that is said to be made neutral by a partly filled plane, or with a warning of a field, did no better than predicting no change, and those with a gap of over 6 eV were about 1.2 eV off. The work and the dipole are unchecked. About a fifth of the library was added after this comparison: most of its magnets, ordered alloys and semimetals, every crystal of over 24 atoms, and those with Pr, Nd or a noble gas.", "properties": {"valence offset": {"bar": "missed, with a mean error in a change of 0.92 eV, against a bar of 0.35 and 1.76 for predicting no change", "least_change_taken_as_resolved": "0.95 eV"}, "conduction offset": {"bar": "missed, with a mean error in a change of 0.70 eV, against a bar of 0.35 and 1.42 for predicting no change", "least_change_taken_as_resolved": "0.95 eV"}}}, "known_limit": "Our DFT code often warns that a k-mesh, which is shifted off Γ, lacks the crystal's symmetry. For 107 bulk crystals with that warning, the HSE06 gaps were within 0.1 eV of VASP's. Its effect on the slabs is untested.", "warnings": ["Nothing tests how far the two crystals would react in time, or whether this interface could be grown. Other faces, endings or oxygen contents can give very different values."], "caution": "Some of these results are doubtful; see the notes after them.", "substrate": {"formula": "La2O2Te", "space_group": "I4/mmm", "lattice_lengths_A": [4.113, 4.113, 13.07], "face": "(101)", "cells_in_the_ending": 1, "outer_planes_before_relaxing": "La, O at 0.4 Å, Te at 1.3 Å, O at 2.3 Å", "on_the_relaxed_bare_face": "each element's outermost atom lies at a depth of 0.0 Å for La, 0.1 Å for O and 1.1 Å for Te", "hse06_gap_eV": 2.62, "r2scan_rvv10_gap_without_spin_orbit_coupling_eV": 2.46, "spin_orbit_coupling_included": true, "bare_ionisation_energy_eV": 2.99, "bare_electron_affinity_eV": 0.37}, "film": {"formula": "Ga2Te5", "space_group": "I4/m", "lattice_lengths_A": [8.016, 8.016, 6.861], "face": "(100)", "cells_in_the_ending": 1, "outer_planes_before_relaxing": "Te₂, Ga₂Te at 1.5 Å, Te₂ at 2.9 Å", "on_the_relaxed_bare_face": "each element's outermost atom lies at a depth of 0.0 Å for Te and 1.4 Å for Ga", "note": "The lattice lengths are the unstrained crystal's, and the bare levels the strained film's.", "hse06_gap_eV": 1.5, "r2scan_rvv10_gap_without_spin_orbit_coupling_eV": 1.18, "spin_orbit_coupling_included": true, "bare_ionisation_energy_eV": 5.89, "bare_electron_affinity_eV": 4.4}, "fit": "2 cells of Ga₂Te₅(100) on 4 of La₂O₂Te(101), with [010] along [010], in 112.7 Å² and 184 atoms; the film is strained by +2.6% and −0.1% in the plane and −0.1% along its normal", "values": {"valence_offset_eV": -1.29, "conduction_offset_eV": -2.41, "work_of_separation_J_per_m2": 0.34, "shortest_distance_across_A": 3.35, "interface_dipole_eV": 1.62, "alignment": "staggered (type II), with the lower conduction edge in Ga₂Te₅ and the higher valence edge in La₂O₂Te"}, "standard_errors": {}, "definitions": {"valence_offset_eV": "The film's valence edge less the substrate's.", "conduction_offset_eV": "The film's conduction edge less the substrate's.", "work_of_separation_J_per_m2": "The energy to part the interface into two relaxed slabs, with the film still strained.", "shortest_distance_across_A": "The shortest distance between an atom of the substrate and one of the film.", "interface_dipole_eV": "How far joining raises the film's levels against the substrate's, from where a common vacuum level puts them."}, "search": ["the learned potential PET-MAD, with D3's dispersion, relaxed 32 placings, and has a work of separation of 0.49 J/m² for this one", "La₂O₂Te ends, before relaxing and in one cell of its face, in La, O at 0.4 Å, Te at 1.3 Å, O at 2.3 Å", "Ga₂Te₅ ends, before relaxing and in one cell of its face, in Te₂, Ga₂Te at 1.5 Å, Te₂ at 2.9 Å"], "other_endings": [], "bonding": "shortest distance across 3.35 Å (Te–O, the film's atom first); contacts within 1.17 times their covalent radii and 0.7 Å of both atoms' shortest: Te–La 4.4 per nm² at 3.36–3.78 Å", "structure": {"cell_A": [[-8.226, 0.0, 0.0], [0.0, -13.702, 0.0], [0.0, 0.0, 57.6]], "symbols": "La O Te O La La O Te O La La O Te O La La O Te O La La O Te O La La O Te O La La O Te O La La O Te O La La O Te O La La O Te O La La O Te O La La O Te O La La O Te O La La O Te O La La O Te O La La O Te O La La O Te O La La O Te O La La O Te O La La O Te O La Te Te Ga Ga Te Te Te Te Te Ga Ga Te Te Te Te Te Ga Ga Te Te Te Te Te Ga Ga Te Te Te Te Te Ga Ga Te Te Te Te Te Ga Ga Te Te Te Te Te Ga Ga Te Te Te Te Te Ga Ga Te Te Te Te Te Ga Ga Te Te Te Te Te Ga Ga Te Te Te Te Te Ga Ga Te Te Te Te Te Ga Ga Te Te Te", "substrate_atoms": 100, "positions_from_the_learned_potential_A": [[-6.17, -6.45, 6.98], [-4.11, -5.45, 7.12], [-6.17, -2.04, 8.04], [-6.17, -5.72, 9.08], [-4.11, -4.55, 9.33], [-4.11, -0.61, 10.72], [-4.11, -6.27, 11.02], [-6.17, -3.15, 11.99], [-4.11, -0.03, 12.97], [-4.11, -5.74, 13.33], [-4.11, -1.79, 14.58], [-6.17, -0.65, 14.93], [-6.17, -4.38, 15.92], [-4.11, -1.26, 16.9], [-6.17, -0.12, 17.25], [-4.11, -3.02, 18.5], [-6.17, -1.88, 18.86], [-6.17, -5.62, 19.84], [-4.12, -2.49, 20.79], [-6.17, -1.32, 21.14], [-4.11, -4.21, 22.52], [-6.15, -3.04, 22.76], [-6.19, -6.73, 23.78], [-4.1, -3.33, 24.7], [-6.16, -2.39, 24.94], [-2.06, -6.45, 6.98], [-0.0, -5.45, 7.12], [-2.06, -2.04, 8.04], [-2.06, -5.72, 9.08], [-8.23, -4.55, 9.33], [-0.0, -0.61, 10.72], [-0.0, -6.27, 11.02], [-2.06, -3.15, 11.99], [-0.0, -0.03, 12.97], [-8.23, -5.74, 13.33], [-0.0, -1.79, 14.58], [-2.06, -0.65, 14.93], [-2.06, -4.38, 15.92], [0.0, -1.26, 16.9], [-2.06, -0.12, 17.25], [-0.0, -3.02, 18.5], [-2.06, -1.88, 18.86], [-2.06, -5.62, 19.84], [-8.22, -2.49, 20.79], [-2.06, -1.32, 21.13], [-8.23, -4.21, 22.51], [-2.06, -3.05, 22.7], [-2.07, -6.76, 23.64], [-8.22, -3.3, 24.62], [-2.04, -2.29, 24.89], [-4.11, -13.3, 6.98], [-2.06, -12.3, 7.12], [-4.11, -8.89, 8.04], [-4.11, -12.57, 9.08], [-2.06, -11.4, 9.33], [-2.06, -7.46, 10.72], [-2.06, -13.12, 11.02], [-4.11, -10.0, 11.99], [-2.06, -6.88, 12.97], [-2.06, -12.59, 13.33], [-2.06, -8.64, 14.58], [-4.11, -7.5, 14.93], [-4.11, -11.23, 15.92], [-2.06, -8.12, 16.9], [-4.11, -6.98, 17.25], [-2.06, -9.87, 18.5], [-4.11, -8.73, 18.86], [-4.11, -12.47, 19.84], [-2.05, -9.35, 20.8], [-4.11, -8.18, 21.15], [-2.06, -11.05, 22.55], [-4.1, -9.88, 22.77], [-4.12, -13.61, 23.71], [-2.07, -10.17, 24.7], [-4.11, -9.15, 24.96], [-0.0, -13.3, 6.98], [-6.17, -12.3, 7.12], [-8.23, -8.89, 8.04], [-8.23, -12.57, 9.08], [-6.17, -11.4, 9.33], [-6.17, -7.46, 10.72], [-6.17, -13.12, 11.02], [-0.0, -10.0, 11.99], [-6.17, -6.88, 12.97], [-6.17, -12.59, 13.33], [-6.17, -8.64, 14.58], [0.0, -7.5, 14.93], [-0.0, -11.23, 15.92], [-6.17, -8.12, 16.9], [-8.23, -6.98, 17.25], [-6.17, -9.87, 18.5], [-0.0, -8.73, 18.86], [-0.0, -12.47, 19.84], [-6.17, -9.35, 20.81], [-0.0, -8.18, 21.15], [-6.17, -11.04, 22.57], [-0.01, -9.89, 22.78], [-8.21, -13.61, 23.71], [-6.15, -10.13, 24.7], [-0.03, -9.19, 24.99], [-6.09, -7.85, 50.47], [-3.25, -4.42, 50.62], [-4.58, -6.09, 49.18], [-4.57, -9.6, 49.17], [-0.42, -7.85, 48.92], [-6.13, -11.27, 47.78], [-3.29, -7.84, 47.63], [-2.01, -4.41, 46.6], [-7.29, -7.85, 46.51], [-0.61, -9.56, 45.14], [-0.63, -6.13, 45.16], [-4.73, -4.42, 45.15], [-2.11, -7.85, 43.79], [-7.43, -4.44, 43.7], [-6.14, -7.83, 42.6], [-3.24, -4.42, 42.51], [-4.72, -6.14, 41.14], [-4.74, -9.56, 41.16], [-0.62, -7.85, 41.14], [-6.22, -4.42, 39.78], [-3.32, -7.87, 39.7], [-2.03, -4.4, 38.6], [-7.36, -7.85, 38.51], [-0.61, -9.56, 37.13], [-0.63, -6.13, 37.15], [-4.73, -4.42, 37.14], [-2.11, -7.85, 35.78], [-7.43, -4.44, 35.69], [-6.14, -7.83, 34.59], [-3.24, -4.42, 34.51], [-4.72, -6.14, 33.13], [-4.74, -9.56, 33.15], [-0.62, -7.85, 33.14], [-6.27, -4.42, 31.76], [-3.36, -7.86, 31.67], [-2.07, -4.47, 30.67], [-7.39, -7.85, 30.42], [-0.7, -9.58, 29.14], [-0.73, -6.17, 29.14], [-4.86, -4.42, 29.35], [-2.01, -7.9, 27.62], [-7.52, -4.37, 27.79], [-6.09, -1.0, 50.47], [-3.25, -11.27, 50.62], [-4.58, -12.94, 49.18], [-4.57, -2.75, 49.17], [-0.42, -1.0, 48.92], [-6.13, -4.42, 47.78], [-3.29, -0.99, 47.63], [-2.01, -11.26, 46.6], [-7.29, -1.0, 46.51], [-0.61, -2.71, 45.14], [-0.63, -12.98, 45.16], [-4.73, -11.27, 45.15], [-2.11, -1.0, 43.79], [-7.43, -11.29, 43.7], [-6.14, -0.98, 42.6], [-3.24, -11.27, 42.51], [-4.72, -12.99, 41.14], [-4.74, -2.71, 41.16], [-0.62, -1.0, 41.14], [-6.22, -11.27, 39.78], [-3.32, -1.01, 39.7], [-2.03, -11.25, 38.6], [-7.36, -0.99, 38.51], [-0.61, -2.71, 37.13], [-0.63, -12.98, 37.15], [-4.73, -11.27, 37.14], [-2.11, -1.0, 35.78], [-7.43, -11.29, 35.69], [-6.14, -0.98, 34.59], [-3.24, -11.27, 34.51], [-4.72, -12.99, 33.13], [-4.74, -2.71, 33.15], [-0.62, -1.0, 33.14], [-6.25, -11.27, 31.72], [-3.36, -1.01, 31.69], [-2.05, -11.28, 30.68], [-7.43, -0.99, 30.42], [-0.81, -2.67, 29.18], [-0.78, -13.02, 29.12], [-4.75, -11.28, 29.36], [-2.4, -0.99, 27.94], [-7.52, -11.33, 27.72]], "relaxed_positions_A": [[-6.17, -6.45, 6.98], [-4.11, -5.45, 7.12], [-6.17, -2.04, 8.04], [-6.17, -5.72, 9.08], [-4.11, -4.55, 9.33], [-4.11, -0.61, 10.72], [-4.11, -6.27, 11.02], [-6.17, -3.15, 11.99], [-4.11, -0.03, 12.97], [-4.11, -5.74, 13.33], [-4.11, -1.79, 14.58], [-6.17, -0.65, 14.93], [-6.17, -4.38, 15.92], [-4.11, -1.26, 16.9], [-6.17, -0.12, 17.25], [-4.11, -3.02, 18.5], [-6.17, -1.88, 18.86], [-6.17, -5.62, 19.84], [-4.12, -2.5, 20.81], [-6.17, -1.31, 21.14], [-4.12, -4.21, 22.54], [-6.16, -3.03, 22.79], [-6.17, -6.74, 23.8], [-4.12, -3.32, 24.75], [-6.16, -2.34, 24.93], [-2.06, -6.45, 6.98], [-0.0, -5.45, 7.12], [-2.06, -2.04, 8.04], [-2.06, -5.72, 9.08], [-8.23, -4.55, 9.33], [-0.0, -0.61, 10.72], [-0.0, -6.27, 11.02], [-2.06, -3.15, 11.99], [0.0, -0.03, 12.97], [-8.23, -5.74, 13.33], [0.0, -1.79, 14.58], [-2.06, -0.65, 14.93], [-2.06, -4.38, 15.92], [0.0, -1.26, 16.9], [-2.06, -0.12, 17.25], [0.0, -3.02, 18.5], [-2.06, -1.88, 18.86], [-2.06, -5.62, 19.84], [-8.22, -2.5, 20.81], [-2.06, -1.32, 21.14], [-8.22, -4.21, 22.53], [-2.06, -3.07, 22.74], [-2.06, -6.75, 23.66], [-8.23, -3.32, 24.71], [-2.05, -2.31, 24.89], [-4.11, -13.3, 6.98], [-2.06, -12.3, 7.12], [-4.11, -8.89, 8.04], [-4.11, -12.57, 9.08], [-2.06, -11.4, 9.33], [-2.06, -7.46, 10.72], [-2.06, -13.12, 11.02], [-4.11, -10.0, 11.99], [-2.06, -6.88, 12.97], [-2.06, -12.59, 13.33], [-2.06, -8.64, 14.58], [-4.11, -7.5, 14.93], [-4.11, -11.23, 15.92], [-2.06, -8.12, 16.9], [-4.11, -6.98, 17.25], [-2.06, -9.87, 18.5], [-4.11, -8.73, 18.86], [-4.11, -12.47, 19.84], [-2.06, -9.36, 20.82], [-4.11, -8.18, 21.15], [-2.06, -11.06, 22.56], [-4.11, -9.89, 22.8], [-4.12, -13.59, 23.75], [-2.06, -10.18, 24.75], [-4.11, -9.18, 24.97], [-0.0, -13.3, 6.98], [-6.17, -12.3, 7.12], [-8.23, -8.89, 8.04], [-8.23, -12.57, 9.08], [-6.17, -11.4, 9.33], [-6.17, -7.46, 10.72], [-6.17, -13.12, 11.02], [0.0, -10.0, 11.99], [-6.17, -6.88, 12.97], [-6.17, -12.59, 13.33], [-6.17, -8.64, 14.58], [0.0, -7.5, 14.93], [0.0, -11.23, 15.92], [-6.17, -8.12, 16.9], [-8.23, -6.98, 17.25], [-6.17, -9.87, 18.5], [0.0, -8.73, 18.86], [0.0, -12.47, 19.84], [-6.17, -9.36, 20.82], [0.0, -8.18, 21.15], [-6.17, -11.05, 22.57], [-0.0, -9.89, 22.8], [-8.21, -13.6, 23.74], [-6.16, -10.15, 24.76], [-0.02, -9.17, 24.96], [-6.13, -7.9, 50.49], [-3.29, -4.47, 50.63], [-4.62, -6.14, 49.19], [-4.61, -9.65, 49.19], [-0.46, -7.9, 48.93], [-6.17, -11.32, 47.79], [-3.33, -7.89, 47.65], [-2.05, -4.46, 46.61], [-7.33, -7.9, 46.52], [-0.65, -9.61, 45.15], [-0.67, -6.19, 45.17], [-4.77, -4.48, 45.16], [-2.15, -7.9, 43.8], [-7.47, -4.49, 43.71], [-6.18, -7.88, 42.61], [-3.28, -4.47, 42.52], [-4.76, -6.19, 41.15], [-4.78, -9.61, 41.17], [-0.66, -7.9, 41.15], [-6.26, -4.47, 39.79], [-3.36, -7.92, 39.71], [-2.07, -4.46, 38.61], [-7.4, -7.9, 38.52], [-0.65, -9.61, 37.15], [-0.67, -6.19, 37.17], [-4.77, -4.48, 37.15], [-2.15, -7.9, 35.79], [-7.47, -4.49, 35.7], [-6.18, -7.88, 34.61], [-3.28, -4.47, 34.52], [-4.76, -6.19, 33.14], [-4.78, -9.61, 33.16], [-0.66, -7.9, 33.15], [-6.3, -4.48, 31.77], [-3.37, -7.9, 31.7], [-2.04, -4.54, 30.68], [-7.42, -7.94, 30.49], [-0.7, -9.67, 29.12], [-0.73, -6.25, 29.15], [-4.97, -4.49, 29.33], [-2.02, -7.94, 27.67], [-7.47, -4.45, 27.77], [-6.13, -1.05, 50.49], [-3.29, -11.32, 50.63], [-4.62, -12.99, 49.19], [-4.61, -2.8, 49.19], [-0.46, -1.05, 48.93], [-6.17, -4.47, 47.79], [-3.33, -1.04, 47.65], [-2.05, -11.31, 46.61], [-7.33, -1.05, 46.52], [-0.65, -2.76, 45.15], [-0.67, -13.04, 45.17], [-4.77, -11.33, 45.16], [-2.15, -1.05, 43.8], [-7.47, -11.34, 43.71], [-6.18, -1.03, 42.61], [-3.28, -11.32, 42.52], [-4.76, -13.04, 41.15], [-4.78, -2.76, 41.17], [-0.66, -1.05, 41.15], [-6.26, -11.33, 39.79], [-3.36, -1.07, 39.71], [-2.07, -11.31, 38.61], [-7.4, -1.05, 38.52], [-0.65, -2.76, 37.15], [-0.67, -13.04, 37.17], [-4.77, -11.33, 37.15], [-2.15, -1.05, 35.79], [-7.47, -11.34, 35.7], [-6.18, -1.03, 34.61], [-3.28, -11.32, 34.52], [-4.76, -13.04, 33.14], [-4.78, -2.76, 33.16], [-0.66, -1.05, 33.15], [-6.23, -11.33, 31.77], [-3.37, -1.07, 31.72], [-2.16, -11.33, 30.6], [-7.45, -1.04, 30.49], [-0.79, -2.74, 29.19], [-0.78, -13.06, 29.12], [-4.73, -11.37, 29.08], [-2.39, -1.06, 27.99], [-7.49, -11.42, 27.71]], "largest_force_eV_per_A": 0.078}, "notes_on_the_results": {"warnings": ["The slab of La₂O₂Te carries a field, by which its levels are put 0.25 eV higher at the interface than in its middle. The values are less sure for that.", "The joined cell has next to no gap in r²SCAN, so the offsets depend on how the states there are filled."]}, "run_times": ["structure search with the learned potential PET-MAD and D3 (184 atoms): 264 s on 16 vCPUs (AMD EPYC).", "r²SCAN+rVV10 potentials and edges of a bulk crystal in our DFT code, 2 runs (5 to 7 atoms): 6 to 7 s each on 16 vCPUs (AMD EPYC, Intel Xeon).", "HSE06 band edges of a bulk crystal in our DFT code, 2 runs (5 to 7 atoms): 8 to 17 s each on 16 vCPUs (AMD EPYC, Intel Xeon).", "r²SCAN+rVV10 relaxation of a slab in our DFT code, 3 runs (84 to 184 atoms): 73 to 3,013 s each on 16 vCPUs (AMD EPYC, Intel Xeon).", "r²SCAN+rVV10 single point of a slab in our DFT code, 3 runs (84 to 184 atoms): 50 to 971 s each on 16 vCPUs (AMD EPYC)."]}